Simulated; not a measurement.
{"material": "Pm-3n Nb₃Te(110) on F-43m TiNiSn(110)", "family": "metals on semiconductors and insulators", "design": {"substrate": "TiNiSn", "film": "Nb3Te", "fit": 1}, "method": "One abrupt interface between two stoichiometric slabs in vacuum, at 0 K, with the film strained to the substrate. Indices are on the axes of each space group's standard setting. Each crystal was relaxed beforehand in r²SCAN+rVV10 in VASP. The learned potential PET-MAD ranked its faces and endings, and with D3 chose the arrangement, and but for magnetic metals and some other magnets set the film's thinning and inner displacements and each slab's far face, which DFT holds as they are. r²SCAN+rVV10 in our DFT code (PAW, 480 eV, dipole correction) relaxed up to 6 Å on each side of the interface, and the same atoms of each slab alone, for up to three pairs of endings. The values are those of the pair with the highest work of separation less the cost of its two cuts, which is the potential's less what the bare slabs gain in DFT. Band edges are those of the unstrained bulk crystals in HSE06, plus any spin–orbit shift from r²SCAN in VASP, lined up by the atoms' potentials in each slab's middle, and followed to the interface along any field there.", "check_against_measurements": {"summary": "The barriers were compared with published measurements on 249 pairs, whatever face was measured and with a pair's two barriers related by its measured gap, and were 0.45 eV off for electrons and 0.53 for holes (root mean square), with the largest misses on wide gaps. Their differences between two substrates under one metal beat predicting none, though for electrons only narrowly without the gaps of over 5 eV, but those between two metals on one substrate didn't: they were 0.44 eV off against 0.38, though 70% of those measured at 0.2 eV or more had the right sign. The works were compared with those of 62 pairs, mostly from liquid drops on ceramics or glass and then raised by 28% (the median by which the solid metals' calculated surface energies exceed their liquids' measured surface tensions), and were 0.76 J/m² too high on average, most of all on nitrides, SiC and diamond, and their differences were worse than predicting none (1.04 against 0.54 J/m²). The dipole is unchecked. Where two metals' barriers were calculated to differ by 0.65 eV or more, the measured difference was typically a third of that, so a ranking of metals is the calculation's, and may not hold in real contacts. The 25 electron barriers that were calculated at 0.6 eV or less, with 1.5 eV or more for holes, were 0.5 eV too low on average. About a fifth of the library was added after this comparison: most of its magnets, ordered alloys and semimetals, every crystal of over 24 atoms, and those with Pr, Nd or a noble gas. Eleven electron barriers with those metals, seven of them Cr's, were then 0.77 eV off, or 0.43 without Cr on BN, which was 2.2 eV too low. Three more were stopped unfinished.", "properties": {"electron barrier": {"bar": "missed, with an error in a change of substrate of 0.63 eV, against a bar of 0.40 and 1.31 for predicting no change", "least_change_taken_as_resolved": "0.65 eV"}, "hole barrier": {"bar": "missed, with an error in a change of substrate of 0.80 eV, against a bar of 0.40 and 1.71 for predicting no change", "least_change_taken_as_resolved": "0.8 eV"}}, "failed": {"a barrier's change between two metals on one substrate": "an error of 0.44 eV, against a bar of 0.40 and 0.38 for predicting no change", "work of separation": "an error in a change of 1.04 J/m², against a bar of 0.45 and 0.54 for predicting no change"}}, "known_limit": "Against measurements of liquid metals on crystals with a gap, this method's works of separation did worse than predicting no change. They are those of ideal, clean faces, and can be many times the measured ones, above all on diamond, SiC and nitrides. Our DFT code often warns that a k-mesh, which is shifted off Γ, lacks the crystal's symmetry. For 107 bulk crystals with that warning, the HSE06 gaps were within 0.1 eV of VASP's. Its effect on the slabs is untested.", "warnings": ["Nothing tests how far the two crystals would react in time, or whether this interface could be grown. Other faces, endings or oxygen contents can give very different values."], "caution": "Some of these results are doubtful; see the notes after them.", "substrate": {"formula": "TiNiSn", "space_group": "F-43m", "lattice_lengths_A": [5.893, 5.893, 5.893], "face": "(110)", "cells_in_the_ending": 1, "outer_planes_before_relaxing": "TiNiSn, TiNiSn at 2.1 Å", "on_the_relaxed_bare_face": "each element's outermost atom lies at a depth of 0.0 Å for Sn, 0.3 Å for Ti and 0.3 Å for Ni", "hse06_gap_eV": 0.6, "r2scan_rvv10_gap_without_spin_orbit_coupling_eV": 0.54, "spin_orbit_coupling_included": true, "bare_ionisation_energy_eV": 4.87, "bare_electron_affinity_eV": 4.27}, "film": {"formula": "Nb3Te", "space_group": "Pm-3n", "lattice_lengths_A": [5.254, 5.254, 5.254], "face": "(110)", "cells_in_the_ending": 1, "outer_planes_before_relaxing": "Nb₂, Nb₂ at 0.9 Å, Nb₂ at 1.9 Å, Te₂ at 2.8 Å", "on_the_relaxed_bare_face": "each element's outermost atom lies at a depth of 0.0 Å for Nb and 2.7 Å for Te", "note": "The lattice lengths are the unstrained crystal's, and the bare levels the strained film's.", "bare_work_function_eV": 3.67}, "fit": "2 cells of Nb₃Te(110) on 3 of TiNiSn(110), with [1-10] along [1-1-2], in 73.7 Å² and 163 atoms; the film is strained by −2.9% and −2.9% in the plane and +2.2% along its normal", "values": {"electron_barrier_eV": 0.11, "hole_barrier_eV": 0.48, "work_of_separation_J_per_m2": 3.84, "shortest_distance_across_A": 2.45, "interface_dipole_eV": -0.71}, "standard_errors": {}, "definitions": {"electron_barrier_eV": "The substrate's conduction edge less the Fermi level.", "hole_barrier_eV": "The Fermi level less the substrate's valence edge.", "work_of_separation_J_per_m2": "The energy to part the interface into two relaxed slabs, with the film still strained.", "shortest_distance_across_A": "The shortest distance between an atom of the substrate and one of the film.", "interface_dipole_eV": "How far joining raises the film's levels against the substrate's, from where a common vacuum level puts them."}, "search": ["the learned potential PET-MAD, with D3's dispersion, relaxed 32 placings of 3 pairs of endings, and has a work of separation of 4.20 J/m² for this one", "TiNiSn ends, before relaxing and in one cell of its face, in TiNiSn, TiNiSn at 2.1 Å", "Nb₃Te ends, before relaxing and in one cell of its face, in Nb₂, Nb₂ at 0.9 Å, Nb₂ at 1.9 Å, Te₂ at 2.8 Å"], "other_endings": ["in the same DFT with Nb₃Te ending in Te, Nb₂ at 0.9 Å, Nb₂ at 1.9 Å, Nb₂ at 2.8 Å (the cut goes through a plane of Te₂, and leaves it partly filled, with Te), which ranks 1.44 J/m² behind: electron barrier 0.07 eV, hole barrier 0.52 eV, dipole −0.40 eV and work of separation 2.45 J/m², with a bare work function of 3.94 eV for Nb₃Te and Te–Ni nearest across (its joined cell's furthest atom, of Sn, moved 3.01 Å; less sure, for states deep in a bare slab's gap and a rearranged joined cell)"], "bonding": "shortest distance across 2.45 Å (Nb–Ni, the film's atom first); contacts within 1.17 times their covalent radii and 0.7 Å of both atoms' shortest: Nb–Ni 10.9 per nm² at 2.45–3.02 Å, Nb–Ti 14.9 per nm² at 2.73–3.55 Å, Nb–Sn 14.9 per nm² at 2.73–3.34 Å", "structure": {"cell_A": [[4.167, 5.893, 0.0], [-8.334, 5.893, 0.0], [0.0, 0.0, 50.4]], "symbols": "Ti Ni Sn Ti Ni Sn Ti Ni Sn Ti Ni Sn Ti Ni Sn Ti Ni Sn Ti Ni Sn Ti Ni Sn Ti Ni Sn Ti Ni Sn Ti Ni Sn Ti Ni Sn Ti Ni Sn Ti Ni Sn Ti Ni Sn Ti Ni Sn Ti Ni Sn Ti Ni Sn Ti Ni Sn Ti Ni Sn Ti Ni Sn Ti Ni Sn Ti Ni Sn Ti Ni Sn Ti Ni Sn Ti Ni Sn Ti Ni Sn Ti Ni Sn Ti Ni Sn Ti Ni Sn Ti Ni Sn Ti Ni Sn Ti Ni Sn Te Te Nb Nb Nb Nb Nb Nb Te Te Nb Nb Nb Nb Nb Nb Te Te Nb Nb Nb Nb Nb Nb Te Te Nb Nb Nb Nb Nb Nb Te Te Nb Nb Nb Nb Nb Nb Te Te Nb Nb Nb Nb Nb Nb Te Te Nb Nb Nb Nb Nb Nb Te Te Nb Nb Nb Nb Nb Nb", "substrate_atoms": 99, "positions_from_the_learned_potential_A": [[-4.17, 5.79, 7.08], [-2.08, 10.25, 7.06], [-4.17, 8.76, 6.79], [-2.08, 8.84, 8.98], [-4.17, 7.36, 9.01], [-2.08, 5.9, 9.05], [-4.17, 5.9, 11.11], [-2.08, 10.31, 11.11], [-4.17, 8.84, 11.09], [-2.08, 8.84, 13.17], [-4.17, 7.37, 13.17], [-2.08, 5.89, 13.17], [-4.17, 5.89, 15.26], [-2.08, 10.31, 15.26], [-4.17, 8.84, 15.26], [-2.08, 8.84, 17.34], [-4.17, 7.37, 17.34], [-2.08, 5.89, 17.34], [-4.17, 5.89, 19.42], [-2.08, 10.31, 19.42], [-4.17, 8.84, 19.42], [-2.08, 8.84, 21.51], [-4.17, 7.37, 21.51], [-2.08, 5.89, 21.51], [-4.19, 5.88, 23.62], [-2.09, 10.31, 23.6], [-4.15, 8.84, 23.56], [-2.12, 8.83, 25.73], [-4.18, 7.34, 25.64], [-2.0, 5.93, 25.61], [-4.19, 5.55, 27.34], [-2.35, 10.22, 27.88], [-4.19, 8.35, 28.1], [-4.17, 11.68, 7.08], [2.08, 4.35, 7.06], [0.0, 2.87, 6.79], [-6.25, 8.84, 8.98], [0.0, 1.46, 9.01], [-6.25, 5.9, 9.05], [0.0, 0.0, 11.11], [2.08, 4.42, 11.11], [-0.0, 2.95, 11.09], [2.08, 2.95, 13.17], [0.0, 1.47, 13.17], [-6.25, 5.89, 13.17], [0.0, 0.0, 15.26], [2.08, 4.42, 15.26], [0.0, 2.95, 15.26], [2.08, 2.95, 17.34], [0.0, 1.47, 17.34], [-6.25, 5.89, 17.34], [0.0, 0.0, 19.42], [2.08, 4.42, 19.42], [0.0, 2.95, 19.42], [2.08, 2.95, 21.51], [0.0, 1.47, 21.51], [-6.25, 5.89, 21.51], [-0.01, 0.01, 23.56], [2.1, 4.42, 23.6], [0.01, 2.98, 23.55], [-6.12, 8.83, 25.64], [-0.01, 1.48, 25.52], [-6.4, 5.85, 25.71], [-0.07, 0.36, 28.02], [2.35, 4.54, 27.83], [0.05, 3.16, 27.3], [0.0, 5.79, 7.08], [-2.08, 4.35, 7.06], [0.0, 8.76, 6.79], [-2.08, 2.94, 8.98], [0.0, 7.36, 9.01], [2.08, 5.9, 9.05], [0.0, 5.9, 11.11], [-2.08, 4.42, 11.11], [-4.17, 2.95, 11.09], [-2.08, 2.95, 13.17], [-0.0, 7.37, 13.17], [2.08, 5.89, 13.17], [0.0, 5.89, 15.26], [-2.08, 4.42, 15.26], [-4.17, 2.95, 15.26], [-2.08, 2.95, 17.34], [-0.0, 7.37, 17.34], [2.08, 5.89, 17.34], [0.0, 5.89, 19.42], [-2.08, 4.42, 19.42], [-4.17, 2.95, 19.42], [-2.08, 2.95, 21.51], [-0.0, 7.37, 21.51], [2.08, 5.89, 21.51], [0.04, 5.91, 23.59], [-2.1, 4.42, 23.56], [-0.03, 8.84, 23.58], [-2.17, 2.94, 25.6], [0.02, 7.39, 25.7], [2.13, 5.9, 25.7], [0.16, 5.87, 27.96], [-2.11, 4.42, 27.59], [-0.11, 8.73, 27.93], [-4.13, 3.78, 43.61], [-4.18, 8.13, 43.61], [-2.54, 10.45, 42.58], [-1.6, 7.37, 42.58], [-4.15, 5.96, 41.62], [-6.23, 7.43, 41.62], [-3.62, 8.92, 40.79], [-0.52, 8.89, 40.79], [-2.07, 6.7, 39.78], [-6.24, 5.22, 39.78], [-4.67, 7.44, 38.84], [-3.64, 4.48, 38.84], [-2.07, 8.9, 37.91], [-4.15, 10.38, 37.91], [-5.72, 5.95, 36.98], [-2.59, 5.96, 36.98], [-4.15, 3.75, 36.01], [-4.15, 8.17, 36.01], [-2.58, 10.38, 35.05], [-1.55, 7.42, 35.05], [-4.15, 5.96, 34.12], [-6.23, 7.42, 34.12], [-3.64, 8.91, 33.18], [-0.49, 8.93, 33.17], [-2.07, 6.7, 32.26], [-6.22, 5.22, 32.23], [-4.64, 7.47, 31.24], [-3.61, 4.52, 31.19], [-2.04, 8.96, 30.29], [-4.16, 10.38, 30.31], [-5.79, 6.06, 29.5], [-2.46, 6.15, 29.45], [0.04, 0.84, 43.61], [-0.01, 5.18, 43.61], [1.63, 7.5, 42.58], [2.57, 4.42, 42.58], [0.02, 3.01, 41.62], [-2.07, 4.48, 41.62], [0.55, 5.98, 40.79], [3.65, 5.94, 40.79], [2.1, 3.75, 39.78], [-2.07, 2.27, 39.78], [-0.5, 4.49, 38.84], [0.53, 1.53, 38.84], [2.1, 5.96, 37.91], [0.01, 7.43, 37.91], [-1.55, 3.0, 36.98], [1.58, 3.02, 36.98], [0.01, 0.8, 36.01], [0.02, 5.22, 36.01], [1.58, 7.44, 35.05], [2.62, 4.48, 35.05], [0.01, 3.01, 34.14], [-2.07, 4.48, 34.12], [0.52, 5.93, 33.2], [3.67, 5.95, 33.19], [2.08, 3.74, 32.26], [-2.07, 2.28, 32.26], [-0.53, 4.47, 31.22], [0.51, 1.5, 31.23], [2.09, 5.93, 30.38], [0.02, 7.4, 30.47], [-1.68, 2.85, 29.47], [1.58, 3.0, 29.55]], "relaxed_positions_A": [[-4.17, 5.79, 7.08], [-2.08, 10.25, 7.06], [-4.17, 8.76, 6.79], [-2.08, 8.84, 8.98], [-4.17, 7.36, 9.01], [-2.08, 5.9, 9.05], [-4.17, 5.9, 11.11], [-2.08, 10.31, 11.11], [-4.17, 8.84, 11.09], [-2.08, 8.84, 13.17], [-4.17, 7.37, 13.17], [-2.08, 5.89, 13.17], [-4.17, 5.89, 15.26], [-2.08, 10.31, 15.26], [-4.17, 8.84, 15.26], [-2.08, 8.84, 17.34], [-4.17, 7.37, 17.34], [-2.08, 5.89, 17.34], [-4.17, 5.89, 19.42], [-2.08, 10.31, 19.42], [-4.17, 8.84, 19.42], [-2.08, 8.84, 21.51], [-4.17, 7.37, 21.51], [-2.08, 5.89, 21.51], [-4.18, 5.88, 23.61], [-2.08, 10.31, 23.6], [-4.14, 8.84, 23.57], [-2.12, 8.83, 25.73], [-4.17, 7.32, 25.62], [-1.98, 5.91, 25.65], [-4.22, 5.53, 27.29], [-2.34, 10.24, 27.89], [-4.23, 8.35, 28.07], [-4.17, 11.68, 7.08], [2.08, 4.35, 7.06], [0.0, 2.87, 6.79], [-6.25, 8.84, 8.98], [0.0, 1.46, 9.01], [-6.25, 5.9, 9.05], [0.0, 0.0, 11.11], [2.08, 4.42, 11.11], [-0.0, 2.95, 11.09], [2.08, 2.95, 13.17], [0.0, 1.47, 13.17], [-6.25, 5.89, 13.17], [0.0, 0.0, 15.26], [2.08, 4.42, 15.26], [0.0, 2.95, 15.26], [2.08, 2.95, 17.34], [0.0, 1.47, 17.34], [-6.25, 5.89, 17.34], [0.0, 0.0, 19.42], [2.08, 4.42, 19.42], [0.0, 2.95, 19.42], [2.08, 2.95, 21.51], [0.0, 1.47, 21.51], [-6.25, 5.89, 21.51], [-0.02, 0.02, 23.56], [2.1, 4.43, 23.6], [0.01, 2.98, 23.56], [-6.1, 8.84, 25.66], [-0.02, 1.49, 25.55], [-6.41, 5.87, 25.68], [-0.08, 0.39, 28.02], [2.39, 4.57, 27.87], [0.07, 3.18, 27.31], [0.0, 5.79, 7.08], [-2.08, 4.35, 7.06], [0.0, 8.76, 6.79], [-2.08, 2.94, 8.98], [0.0, 7.36, 9.01], [2.08, 5.9, 9.05], [0.0, 5.9, 11.11], [-2.08, 4.42, 11.11], [-4.17, 2.95, 11.09], [-2.08, 2.95, 13.17], [0.0, 7.37, 13.17], [2.08, 5.89, 13.17], [0.0, 5.89, 15.26], [-2.08, 4.42, 15.26], [-4.17, 2.95, 15.26], [-2.08, 2.95, 17.34], [0.0, 7.37, 17.34], [2.08, 5.89, 17.34], [0.0, 5.89, 19.42], [-2.08, 4.42, 19.42], [-4.17, 2.95, 19.42], [-2.08, 2.95, 21.51], [0.0, 7.37, 21.51], [2.08, 5.89, 21.51], [0.03, 5.91, 23.59], [-2.1, 4.42, 23.58], [-0.03, 8.83, 23.59], [-2.17, 2.94, 25.64], [0.02, 7.41, 25.71], [2.12, 5.9, 25.71], [0.19, 5.89, 28.02], [-2.09, 4.46, 27.72], [-0.1, 8.73, 27.94], [-4.13, 3.78, 43.66], [-4.19, 8.12, 43.66], [-2.55, 10.44, 42.63], [-1.6, 7.36, 42.63], [-4.16, 5.95, 41.67], [-6.24, 7.42, 41.66], [-3.63, 8.92, 40.84], [-0.52, 8.88, 40.84], [-2.07, 6.69, 39.83], [-6.25, 5.21, 39.83], [-4.68, 7.43, 38.89], [-3.64, 4.47, 38.89], [-2.08, 8.9, 37.96], [-4.16, 10.37, 37.96], [-5.72, 5.94, 37.03], [-2.59, 5.96, 37.02], [-4.16, 3.74, 36.06], [-4.16, 8.16, 36.06], [-2.59, 10.38, 35.1], [-1.56, 7.42, 35.09], [-4.16, 5.95, 34.16], [-6.24, 7.42, 34.16], [-3.66, 8.9, 33.21], [-0.49, 8.94, 33.18], [-2.09, 6.7, 32.29], [-6.24, 5.2, 32.24], [-4.66, 7.46, 31.27], [-3.61, 4.53, 31.16], [-2.05, 8.96, 30.29], [-4.15, 10.36, 30.3], [-5.72, 6.02, 29.51], [-2.5, 6.22, 29.46], [0.03, 0.83, 43.66], [-0.02, 5.18, 43.66], [1.62, 7.5, 42.63], [2.56, 4.41, 42.63], [0.01, 3.0, 41.67], [-2.07, 4.48, 41.66], [0.54, 5.97, 40.84], [3.64, 5.94, 40.84], [2.1, 3.75, 39.83], [-2.08, 2.26, 39.83], [-0.51, 4.49, 38.89], [0.52, 1.52, 38.89], [2.09, 5.95, 37.96], [0.01, 7.42, 37.96], [-1.56, 3.0, 37.03], [1.57, 3.01, 37.02], [0.01, 0.79, 36.06], [0.01, 5.21, 36.06], [1.58, 7.43, 35.1], [2.61, 4.47, 35.09], [0.0, 2.99, 34.18], [-2.08, 4.48, 34.16], [0.5, 5.92, 33.19], [3.66, 5.95, 33.2], [2.07, 3.73, 32.28], [-2.07, 2.27, 32.29], [-0.55, 4.45, 31.18], [0.5, 1.49, 31.24], [2.09, 5.9, 30.39], [-0.0, 7.39, 30.48], [-1.66, 2.72, 29.47], [1.58, 3.01, 29.58]], "largest_force_eV_per_A": 0.07}, "notes_on_the_results": {"warnings": ["Alone, the slab of TiNiSn has states deep in its gap, as a face that isn't fully reconstructed does. Its bare levels, the dipole and the work may therefore be far from a real surface's, and so may the line-up where the crystals hardly bond."]}, "run_times": ["structure search with the learned potential PET-MAD and D3 (163 atoms): 419 s on 16 vCPUs (AMD EPYC).", "r²SCAN+rVV10 potentials and edges of a bulk crystal in our DFT code (3 atoms): 7 s on 16 vCPUs (AMD EPYC).", "HSE06 band edges of a bulk crystal in our DFT code (3 atoms): 9 s on 16 vCPUs (Intel Xeon).", "r²SCAN+rVV10 relaxation of a slab in our DFT code, 5 runs (64 to 163 atoms): 103 to 1,239 s each on 16 vCPUs (AMD EPYC, Intel Xeon).", "r²SCAN+rVV10 single point of a slab in our DFT code, 2 runs (163 atoms): 889 to 1,030 s each on 60 vCPUs (Intel Xeon).", "r²SCAN+rVV10 single point of a slab in our DFT code, 3 runs (64 to 99 atoms): 74 to 251 s each on 16 vCPUs (AMD EPYC, Intel Xeon)."]}